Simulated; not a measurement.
{"property": "segregation of a dopant, solute or vacancy to a planar fault", "host": "TaSi2", "host_structure": "C40", "fault": "stacking fault on (0 0 0 1), with a shift of 1/6[2 -1 -1 0]", "guest": "Ge on a site of Ta", "series": ["Guests on sites of Ta at the stacking fault on (0 0 0 1), with a shift of 1/6[2 -1 -1 0] in C40 TaSi2"], "definition": "A segregation energy is that of the cell with the guest at a site, less that with it at the reference, 12.1 Å from the fault's middle. A negative one means that the fault binds the guest.", "method": "r²SCAN, with plane waves and PAW, in a fixed periodic cell of 144 sites, in which the faults lie 26 Å apart and the guest 9.6 Å from its images. The learned potential PET-MAD, which knows no charge, relaxed 15 starts, with the guest or its neighbours pushed off each site. r²SCAN relaxed every atom, from each ideal site and from a form off it, keeping each start's symmetry. The plane waves faded out smoothly about a cutoff of 360 eV, with Gaussian smearing of 0.2 eV, and energies are taken to zero width. It was relaxed on 3×3×1 k-points, and its energy is on 8×8×2. The DFT code's search for lower electronic states ran on each final structure, on the coarser mesh, and included magnetic ones. PBEsol and RPBE repeated the main sites as single points on r²SCAN's structures, at 300 and 300 eV. The structures were scaled by 0.998 for PBEsol and 1.011 for RPBE, which brings the pure host to that functional's own volume. There is no spin–orbit coupling, and no vibration or temperature. Neighbours are listed out to 3.11 Å, or to 1.22 times the nearest one's distance if that is more.", "known_errors": "These segregation energies haven't been checked against measurements. Wider or longer cells, or denser k-meshes, moved the energies of ten substitutional solutes in nonmagnetic elemental metals by 0.005 eV (5%) on average, and at most by 0.02. Larger cells weren't tried in compounds. A search with three times the starts and no symmetry changed one of 13 cases drawn at random, none of them an interstitial, by over 0.01 eV. That was Ni in TiN, by 0.06, which can leave its site in several directions. A metal's expansion is an estimate, corrected by the finer mesh's stress and a guessed stiffness, and can differ by 0.05 Å from its relaxed structure's.", "doubts": ["Some of these results are doubtful; see the notes after them."], "segregation_energy_on_the_site_nearest_the_fault's_middle_eV": {"r2SCAN": -0.169, "PBEsol": -0.129, "RPBE": -0.132}, "agreement": "The methods agree on the sign. They span 0.04, or 28% of their mean size.", "sites": [{"height_ang": 1.11, "segregation_energy_eV": {"r2SCAN": -0.169, "PBEsol": -0.129, "RPBE": -0.132}, "r2SCAN": {"without_the_guest": {"neighbours_ang": "4 Si at 2.636, 4 Si at 2.745, 2 Si at 2.783", "bader_charge_e": 0.92}, "neighbours_ang": "1 Si at 2.475, 1 Si at 2.576, 1 Si at 2.673, 1 Si at 2.690, 1 Si at 2.736, 1 Si at 2.757, 1 Si at 2.769, 1 Ta at 2.854, 1 Ta at 2.865, 1 Si at 2.985", "move_off_the_site_ang": 0.64, "bader_charge_e": -0.22, "segregation_on_the_coarser_mesh_eV": -0.18}}, {"height_ang": -1.16, "segregation_energy_eV": {"r2SCAN": -0.14, "PBEsol": -0.159, "RPBE": -0.172}, "r2SCAN": {"without_the_guest": {"neighbours_ang": "2 Si at 2.582, 2 Si at 2.677, 2 Si at 2.698, 2 Si at 2.718, 2 Si at 2.861", "bader_charge_e": 0.93}, "neighbours_ang": "1 Si at 2.483, 1 Si at 2.651, 1 Si at 2.661, 1 Si at 2.731, 1 Si at 2.742, 1 Si at 2.756, 1 Si at 2.782, 1 Si at 2.804, 1 Ta at 2.984, 1 Si at 3.004", "move_off_the_site_ang": 0.42, "bader_charge_e": -0.1, "segregation_on_the_coarser_mesh_eV": -0.205}}, {"height_ang": -3.3, "segregation_energy_eV": {"r2SCAN": 0.116}, "r2SCAN": {"without_the_guest": {"neighbours_ang": "2 Si at 2.615, 2 Si at 2.623, 4 Si at 2.713, 2 Si at 2.849", "bader_charge_e": 0.95}, "neighbours_ang": "1 Si at 2.537, 1 Si at 2.555, 1 Si at 2.592, 1 Si at 2.603, 1 Si at 2.664, 1 Si at 2.753, 1 Si at 2.804, 1 Si at 2.826, 1 Ta at 2.857, 1 Si at 3.047, 1 Ta at 3.062", "move_off_the_site_ang": 0.47, "bader_charge_e": -0.1, "segregation_on_the_coarser_mesh_eV": 0.106}}, {"height_ang": -12.06, "segregation_energy_eV": {"r2SCAN": 0.002}, "r2SCAN": {"without_the_guest": {"neighbours_ang": "4 Si at 2.604, 4 Si at 2.724, 2 Si at 2.825", "bader_charge_e": 0.94}, "neighbours_ang": "1 Si at 2.502, 2 Si at 2.556, 2 Si at 2.622, 2 Si at 2.752, 2 Ta at 2.897, 2 Si at 3.005", "move_off_the_site_ang": 0.56, "bader_charge_e": -0.15, "segregation_on_the_coarser_mesh_eV": -0.011}}, {"height_ang": 12.11, "role": "the reference", "stands_at_eV": 0.0, "r2SCAN": {"without_the_guest": {"neighbours_ang": "4 Si at 2.604, 4 Si at 2.724, 2 Si at 2.825", "bader_charge_e": 0.94}, "neighbours_ang": "1 Si at 2.502, 2 Si at 2.556, 2 Si at 2.623, 2 Si at 2.752, 1 Ta at 2.894, 1 Ta at 2.900, 2 Si at 3.005", "move_off_the_site_ang": 0.56, "bader_charge_e": -0.15}}], "change_in_the_fault's_energy_for_each_percent_of_those_sites_mJ_per_m2": {"about": "It's an estimate for dilute guests spread at random, with no segregation. One part sums the energies on the 3 atomic planes of Ta nearest the fault, and is uncertain by about 0.1, from the reference alone. The other is from the fault's own stress, as each per cent changes the lattice by +0.035%, taken as alike along all axes.", "r2SCAN": 0.3, "its_parts": {"from_the_sites": -1.6, "from_the_lattice": 1.8}}, "relaxation_volume_at_the_reference_from_the_cell's_pressure_r2SCAN_ang3": 4.6, "clean_fault_r2SCAN": {"energy_mJ_per_m2": 368, "expansion_along_the_normal_ang": 0.12, "volume_for_each_site_ang3": 14.46}, "perfect_crystal_r2SCAN": {"space_group": "P6_222 (180)", "unstrained_cell_to_which_the_indices_refer": {"a_ang": 4.776, "b_ang": 4.776, "c_ang": 6.558, "alpha": 90.0, "beta": 90.0, "gamma": 120.0}, "bulk_modulus_at_fixed_shape_and_sites_GPa": 196}, "structures_r2SCAN": {"about": "The atoms are those nearest the guest, in Å from it, with z along the fault's normal.", "cell_ang": [[9.552, 0.0, 0.0], [-4.776, 8.273, 0.0], [-1.194, 2.068, 26.35]], "at_a_height_of_1.11_ang": ["Ge 0.000 0.000 0.000", "Si -2.226 -1.081 0.024", "Si 0.377 -2.548 0.023", "Si -0.693 1.231 -2.268", "Si -0.688 1.225 2.294", "Si 1.575 -0.194 -2.229", "Si 1.572 -0.172 2.259", "Si -2.037 1.876 0.025", "Ta -0.787 -1.584 -2.240", "Ta -0.779 -1.576 2.262", "Si 2.845 -0.905 0.029", "Si 0.462 3.251 0.028", "Si 2.784 1.834 0.021", "Ta 1.636 2.548 -2.289", "Ta 1.626 2.551 2.323", "Si -3.190 -0.301 -2.247", "Si -3.203 -0.269 2.281", "Si 1.612 -2.835 -2.224", "Si 1.630 -2.874 2.261", "Ta -1.982 -3.692 0.006", "Ta -4.385 0.452 0.008", "Si -0.772 3.804 -2.217", "Si 0.421 -0.816 -4.419", "Si -0.795 3.853 2.260", "Si 0.487 -0.926 4.448", "Ta 2.793 -3.681 0.005", "Ta -3.141 2.523 -2.274", "Ta -3.145 2.534 2.304"], "at_the_reference": ["Ge 0.000 0.000 0.000", "Si -2.167 1.251 0.003", "Si -0.660 -1.045 -2.236", "Si 0.572 1.090 2.240", "Si -1.965 -1.736 0.040", "Si 0.520 2.571 -0.032", "Si 1.641 0.346 -2.180", "Si 0.520 -1.593 2.185", "Ta -0.735 1.765 -2.171", "Ta -1.896 -0.247 2.180", "Si 2.798 1.094 0.029", "Si 0.451 -2.971 -0.018", "Si 2.903 -1.676 0.004", "Ta 1.687 -2.374 -2.227", "Ta 2.898 -0.275 2.237", "Si -3.127 0.457 -2.207", "Si -1.960 2.478 2.214", "Si 1.673 3.081 -2.202", "Si -1.833 -2.990 2.209", "Ta -4.317 -0.269 0.002", "Ta -1.926 3.872 0.006", "Si -0.712 -3.684 -2.198", "Si 2.835 2.457 2.205", "Ta -3.090 -2.349 -2.189", "Ta 0.489 3.850 2.199", "Si 0.539 1.122 -4.376", "Si -0.700 -1.030 4.380"]}, "notes_on_the_results": {"doubts": ["The guest lies 0.56 Å off its site at the reference, and not every direction was tried at each site. "]}, "run_times": ["r²SCAN relaxation of the perfect crystal, in the DFT code (9 atoms): 55 s on 8 vCPUs (AMD EPYC).", "a search of a boundary's structures on the learned potential PET-MAD (36 atoms): 29 s on 16 vCPUs (AMD EPYC).", "r²SCAN relaxation of a fault, with single points of it and of the perfect crystal, in the DFT code (36 atoms): 494 s on 16 vCPUs (AMD EPYC).", "a search of a guest's sites and forms on the learned potential PET-MAD (144 atoms): 92 s on 16 vCPUs (AMD EPYC).", "r²SCAN runs of the wide cell without a guest, in the DFT code, 2 runs (144 atoms): 566 to 1,024 s each on 16 vCPUs (Intel Xeon).", "r²SCAN relaxation and single point of a guest at one site, in the DFT code, 10 runs (144 atoms): 925 to 4,510 s each on 16 vCPUs (AMD EPYC, AMD EPYC 9755, Intel Xeon).", "PBEsol search for the perfect crystal's volume, in the DFT code (9 atoms): 19 s on 8 vCPUs (AMD EPYC).", "PBEsol single points on r²SCAN's structures, in the DFT code, 3 runs (144 atoms): 383 to 975 s each on 16 vCPUs (AMD EPYC, Intel Xeon).", "RPBE search for the perfect crystal's volume, in the DFT code (9 atoms): 19 s on 8 vCPUs (AMD EPYC).", "RPBE single points on r²SCAN's structures, in the DFT code, 3 runs (144 atoms): 562 to 915 s each on 16 vCPUs (AMD EPYC, Intel Xeon)."]}